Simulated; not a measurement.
{"formula": "BaGaAsO", "space_group": "P6_3mc", "property": "band gap", "method": {"name": "HSE06, without phonons or spin–orbit coupling, but for the values that name the coupling", "program": "dft", "known_error": "In our tests on 150 semiconductors to which it gave 1 to 4 eV, HSE06 missed the measured gap by 0.3 eV on average, and was up to about 1 eV too narrow in ionic ones."}, "notes": ["In our tests on 16 gaps under 4 eV, HSE06 with the coupling was 0.2 eV narrower than measured on average, and it can be 1 eV narrower in an ionic crystal."], "values": {"band_gap_eV": 1.71, "gap_type": "direct", "valence_top_at": "Γ", "conduction_bottom_at": "Γ", "least_direct_gap_eV": 1.71, "band_gap_with_spin_orbit_eV": 1.61}, "structure": {"cell": {"a": 4.153, "c": 12.34}, "sites": [["Ba", "2b", "1/3", "2/3", 0], ["Ga", "2a", 0, 0, 0.222], ["As", "2b", "1/3", "2/3", 0.2901], ["O", "2a", 0, 0, 0.0718]], "relaxed_in": "r²SCAN", "starting_structure": "a guess, made by putting other elements into another crystal's structure, and relaxing or resizing it with learned potentials"}, "ground_state": {"method": "r²SCAN", "program": "dft", "energy_above_hull_meV_per_atom": 0, "band_gap_eV": 1.35, "magnetic_order": "none"}, "notes_on_the_results": {"notes": ["The gap with spin–orbit coupling is HSE06's, less the 0.10 eV that the coupling takes from the gap in r²SCAN on this structure."]}, "run_times": {"this_property": ["HSE06 single point with band energies (8 atoms, 147 k-points, bands at 1 k-point): 41 s on 16 vCPUs (AMD EPYC).", "r²SCAN+SOC single point with band energies (8 atoms, 72 k-points, with a search for the band edges over many further k-points): 14 s on 16 vCPUs (AMD EPYC).", "Together these used 15 vCPU-minutes.", "Of these, the runs added for a study of the band edges with spin–orbit coupling (methods run: r²SCAN+SOC) used 3.7 vCPU-minutes.", "A calculation may also rest on runs that weren't added for it."]}}